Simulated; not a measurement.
{"material": "Fmmm Rb₂P₃(111) on P4₂/mnm MnO₂(110)", "family": "junctions of semiconductors and insulators", "design": {"substrate": "MnO2", "film": "Rb2P3", "fit": 1}, "method": "One abrupt interface between two stoichiometric slabs in vacuum, at 0 K, with the film strained to the substrate. Indices are on the axes of each space group's standard setting. Each crystal was relaxed beforehand in r²SCAN+rVV10 in VASP. The learned potential PET-MAD ranked its faces and endings, and with D3 chose the arrangement, and but for magnetic metals and some other magnets set the film's thinning and inner displacements and each slab's far face, which DFT holds as they are. r²SCAN+rVV10 in our DFT code (PAW, 480 eV, dipole correction) relaxed up to 6 Å on each side of the interface, and the same atoms of each slab alone, for up to three pairs of endings. The values are those of the pair with the highest work of separation less the cost of its two cuts, which is the potential's less what the bare slabs gain in DFT. Band edges are those of the unstrained bulk crystals in HSE06, plus any spin–orbit shift from r²SCAN in VASP, lined up by the atoms' potentials in each slab's middle, and followed to the interface along any field there.", "check_against_measurements": {"summary": "The valence offsets were compared with published measurements on 103 pairs, whatever face was measured, and the conduction offsets on 40, many of them derived from measured gaps. They were 0.91 and 0.93 eV off (root mean square). Half of the valence offsets were within 0.38 eV, but 19 missed by over 1 eV, and the worst by 3.9 eV. Sorted afterwards, those with a face that is said to be made neutral by a partly filled plane, or with a warning of a field, did no better than predicting no change, and those with a gap of over 6 eV were about 1.2 eV off. The work and the dipole are unchecked. About a fifth of the library was added after this comparison: most of its magnets, ordered alloys and semimetals, every crystal of over 24 atoms, and those with Pr, Nd or a noble gas.", "properties": {"valence offset": {"bar": "missed, with a mean error in a change of 0.92 eV, against a bar of 0.35 and 1.76 for predicting no change", "least_change_taken_as_resolved": "0.95 eV"}, "conduction offset": {"bar": "missed, with a mean error in a change of 0.70 eV, against a bar of 0.35 and 1.42 for predicting no change", "least_change_taken_as_resolved": "0.95 eV"}}}, "warnings": ["HSE06 can miss a magnet's gap by over 1 eV. It makes those of iron(III)'s and chromium(III)'s oxides too wide, and those of manganese(II)'s compounds too narrow.", "Nothing tests how far the two crystals would react in time, or whether this interface could be grown. Other faces, endings or oxygen contents can give very different values."], "caution": "Some of these results are doubtful; see the notes after them.", "substrate": {"formula": "MnO2", "space_group": "P4_2/mnm", "lattice_lengths_A": [4.381, 4.381, 2.862], "face": "(110)", "cells_in_the_ending": 1, "outer_planes_before_relaxing": "O, Mn₂O₂ at 1.2 Å, O at 2.4 Å", "on_the_relaxed_bare_face": "each element's outermost atom lies at a depth of 0.0 Å for O and 1.1 Å for Mn", "space_group_note": "The group is that without the spins. The cell was relaxed in a magnetic order of lower symmetry.", "hse06_gap_eV": 1.77, "r2scan_rvv10_gap_without_spin_orbit_coupling_eV": 0.38, "spin_orbit_coupling_included": false, "bare_ionisation_energy_eV": 8.55, "bare_electron_affinity_eV": 6.78}, "film": {"formula": "Rb2P3", "space_group": "Fmmm", "lattice_lengths_A": [8.96, 9.588, 14.57], "face": "(111)", "cells_in_the_ending": 1, "outer_planes_before_relaxing": "Rb₂P, P₂ at 0.8 Å, P₂ at 2.5 Å", "on_the_relaxed_bare_face": "each element's outermost atom lies at a depth of 0.0 Å for P and 0.1 Å for Rb", "note": "The lattice lengths are the unstrained crystal's, and the bare levels the strained film's.", "hse06_gap_eV": 1.36, "r2scan_rvv10_gap_without_spin_orbit_coupling_eV": 0.94, "spin_orbit_coupling_included": true, "bare_ionisation_energy_eV": 2.79, "bare_electron_affinity_eV": 1.43}, "fit": "1 cell of Rb₂P₃(111) on 3 of MnO₂(110), with [1-10] along [1-11], in 53.2 Å² and 166 atoms; the film is strained by +4.0% and −2.4% in the plane and −0.4% along its normal", "values": {"valence_offset_eV": 1.21, "conduction_offset_eV": 0.79, "work_of_separation_J_per_m2": 1.18, "shortest_distance_across_A": 2.66, "interface_dipole_eV": -4.56, "alignment": "staggered (type II), with the lower conduction edge in MnO₂ and the higher valence edge in Rb₂P₃"}, "standard_errors": {}, "definitions": {"valence_offset_eV": "The film's valence edge less the substrate's.", "conduction_offset_eV": "The film's conduction edge less the substrate's.", "work_of_separation_J_per_m2": "The energy to part the interface into two relaxed slabs, with the film still strained.", "shortest_distance_across_A": "The shortest distance between an atom of the substrate and one of the film.", "interface_dipole_eV": "How far joining raises the film's levels against the substrate's, from where a common vacuum level puts them."}, "search": ["the learned potential PET-MAD, with D3's dispersion, relaxed 32 placings, and has a work of separation of 1.00 J/m² for this one", "MnO₂ ends, before relaxing and in one cell of its face, in O, Mn₂O₂ at 1.2 Å, O at 2.4 Å", "Rb₂P₃ ends, before relaxing and in one cell of its face, in Rb₂P, P₂ at 0.8 Å, P₂ at 2.5 Å", "the potential has no spin, and was given Ge in place of Mn"], "other_endings": [], "bonding": "shortest distance across 2.66 Å (Rb–O, the film's atom first); contacts within 1.17 times their covalent radii and 0.7 Å of both atoms' shortest: Rb–O 11.3 per nm² at 2.66–3.05 Å, Rb–Mn 1.9 per nm² at 3.36 Å", "magnetism": ["bulk MnO₂ is antiferromagnetic, with 2.7 µB on Mn, which came lowest from 7 collinear starts in VASP's r²SCAN before it was relaxed, by 5 meV for each magnetic atom; longer and non-collinear orders weren't tried, and the real crystal's may differ", "in our DFT code's spheres, which differ from VASP's, its magnetic atoms nearest the interface have 2.4 to 3.0 µB on Mn, against 2.3 to 2.4 µB on Mn at the bare face; inside the slab they have 2.4 µB on Mn", "MnO₂'s cells are counted as magnetic ones, and its slab's moments needn't cancel", "with spins started as in the bulk, the joined cell has −0.4 µB, and its parts −0.5"], "moments_of_the_structures_atoms_bohr_magnetons": [0.12, 2.32, -2.43, -0.03, -0.03, 0.03, 0.02, 2.32, -2.41, -0.02, -0.02, 0.06, 0.06, 2.4, -2.39, -0.05, -0.05, 0.05, 0.05, 2.39, -2.4, -0.04, -0.04, 0.05, 0.05, 2.4, -2.4, -0.05, -0.05, 0.05, 0.06, 2.31, -2.4, -0.03, -0.03, 0.0, 0.06, 2.38, -2.42, -0.03, -0.03, 0.11, 0.12, 2.32, -2.43, -0.03, -0.03, 0.03, 0.02, 2.32, -2.41, -0.02, -0.02, 0.06, 0.06, 2.4, -2.39, -0.05, -0.05, 0.05, 0.05, 2.39, -2.4, -0.04, -0.04, 0.05, 0.05, 2.4, -2.4, -0.05, -0.05, 0.05, 0.06, 2.3, -2.41, -0.03, -0.03, 0.0, 0.06, 2.37, -2.5, -0.01, -0.02, 0.11, 0.12, 2.32, -2.44, -0.03, -0.03, 0.03, 0.02, 2.32, -2.41, -0.02, -0.02, 0.06, 0.06, 2.4, -2.4, -0.05, -0.05, 0.05, 0.05, 2.39, -2.4, -0.04, -0.04, 0.05, 0.05, 2.4, -2.41, -0.05, -0.05, 0.05, 0.06, 2.3, -2.41, -0.03, -0.03, 0.04, 0.06, 2.39, -3.05, -0.02, -0.02, 0.1, -0.0, -0.0, -0.0, 0.0, -0.0, -0.0, 0.0, -0.0, -0.0, 0.0, 0.0, -0.0, -0.0, 0.0, -0.0, -0.0, 0.0, 0.0, -0.0, 0.0, 0.0, 0.0, 0.0, -0.0, 0.0, 0.0, 0.0, 0.0, -0.0, 0.0, 0.0, 0.11, 0.01, 0.06, 0.01, -0.01, 0.04, 0.0, 0.1, 0.0], "structure": {"cell_A": [[2.862, 6.195, 0.0], [-5.725, 6.195, 0.0], [0.0, 0.0, 60.48]], "symbols": "O Mn Mn O O O O Mn Mn O O O O Mn Mn O O O O Mn Mn O O O O Mn Mn O O O O Mn Mn O O O O Mn Mn O O O O Mn Mn O O O O Mn Mn O O O O Mn Mn O O O O Mn Mn O O O O Mn Mn O O O O Mn Mn O O O O Mn Mn O O O O Mn Mn O O O O Mn Mn O O O O Mn Mn O O O O Mn Mn O O O O Mn Mn O O O O Mn Mn O O O O Mn Mn O O O Rb P Rb P P P P Rb P Rb Rb P Rb P P P P Rb P Rb Rb P Rb P P P P Rb P Rb Rb P Rb P P P P Rb P Rb", "substrate_atoms": 126, "positions_from_the_learned_potential_A": [[-1.43, 6.2, 7.85], [-2.86, 6.19, 8.93], [-1.43, 9.29, 9.25], [-2.86, 10.44, 8.95], [-2.86, 8.14, 8.95], [-1.43, 6.19, 10.29], [-1.43, 9.29, 11.04], [-2.86, 9.29, 12.28], [-1.43, 6.19, 12.17], [-2.86, 7.41, 12.22], [-2.86, 11.17, 12.23], [-1.43, 9.29, 13.45], [-1.43, 6.2, 14.12], [-2.86, 6.2, 15.33], [-1.43, 9.29, 15.33], [-2.86, 10.5, 15.33], [-2.86, 8.08, 15.33], [-1.43, 6.2, 16.54], [-1.43, 9.29, 17.22], [-2.86, 9.29, 18.43], [-1.43, 6.2, 18.43], [-2.86, 7.41, 18.43], [-2.86, 11.18, 18.43], [-1.43, 9.29, 19.64], [-1.43, 6.2, 20.31], [-2.86, 6.2, 21.53], [-1.43, 9.29, 21.53], [-2.86, 10.5, 21.53], [-2.86, 8.08, 21.53], [-1.43, 6.2, 22.74], [-1.43, 9.29, 23.41], [-2.86, 9.29, 24.55], [-1.43, 6.2, 24.64], [-2.86, 7.42, 24.66], [-2.86, 11.17, 24.66], [-1.44, 9.29, 25.82], [-1.43, 6.2, 26.58], [-2.86, 6.18, 27.87], [-1.43, 9.31, 27.59], [-2.86, 10.45, 27.93], [-2.86, 8.15, 27.96], [-4.28, 6.2, 29.03], [-4.3, 6.2, 7.85], [2.86, 6.19, 8.93], [-4.29, 9.29, 9.25], [-0.0, 4.24, 8.95], [0.0, 1.95, 8.95], [-4.29, 6.19, 10.29], [1.43, 3.1, 11.04], [-0.0, 3.1, 12.28], [-4.29, 6.19, 12.17], [-0.0, 1.22, 12.22], [-0.0, 4.97, 12.23], [1.43, 3.1, 13.45], [-4.29, 6.2, 14.12], [0.0, 0.0, 15.33], [1.43, 3.1, 15.33], [0.0, 4.31, 15.33], [0.0, 1.89, 15.33], [-4.29, 6.2, 16.54], [1.43, 3.1, 17.22], [0.0, 3.1, 18.43], [-4.29, 6.2, 18.43], [0.0, 1.21, 18.43], [0.0, 4.98, 18.43], [1.43, 3.1, 19.64], [-4.29, 6.2, 20.31], [0.0, 0.0, 21.53], [1.43, 3.1, 21.53], [0.0, 4.31, 21.53], [0.0, 1.89, 21.53], [-4.29, 6.2, 22.74], [1.43, 3.1, 23.41], [-0.0, 3.1, 24.56], [-4.3, 6.2, 24.65], [-0.0, 1.22, 24.66], [-0.0, 4.98, 24.66], [-4.29, 9.29, 25.82], [-4.29, 6.2, 26.58], [-5.72, 6.2, 27.92], [1.43, 3.1, 27.58], [-0.0, 4.25, 27.95], [0.01, 1.94, 27.93], [1.42, 6.19, 29.02], [1.43, 6.2, 7.85], [-0.0, 6.19, 8.93], [-1.43, 3.1, 9.25], [-2.86, 4.24, 8.95], [0.0, 8.14, 8.95], [1.43, 6.19, 10.29], [-1.43, 3.1, 11.04], [-0.0, 9.29, 12.28], [1.43, 6.19, 12.17], [-0.0, 7.41, 12.22], [-2.86, 4.97, 12.23], [-1.43, 3.1, 13.45], [1.43, 6.2, 14.12], [0.0, 6.2, 15.33], [-1.43, 3.1, 15.33], [-2.86, 4.31, 15.33], [0.0, 8.08, 15.33], [1.43, 6.2, 16.54], [-1.43, 3.1, 17.22], [-2.86, 3.1, 18.43], [1.43, 6.2, 18.43], [0.0, 7.41, 18.43], [-2.86, 4.98, 18.43], [-1.43, 3.1, 19.64], [1.43, 6.2, 20.31], [0.0, 6.2, 21.53], [-1.43, 3.1, 21.53], [-2.86, 4.31, 21.53], [0.0, 8.08, 21.53], [1.43, 6.2, 22.74], [-1.43, 3.1, 23.41], [-2.86, 3.1, 24.56], [1.43, 6.2, 24.65], [-0.0, 7.42, 24.66], [-2.86, 4.98, 24.66], [-1.43, 3.1, 25.83], [1.44, 6.2, 26.58], [0.0, 6.21, 27.87], [-1.43, 3.09, 27.61], [-2.86, 4.25, 27.92], [-0.01, 8.14, 27.9], [-1.43, 6.2, 29.03], [-1.96, 3.96, 52.59], [0.5, 6.52, 52.63], [-4.69, 7.37, 52.33], [1.35, 4.73, 51.82], [-1.32, 7.3, 51.81], [0.4, 3.75, 50.14], [-2.25, 6.37, 50.09], [-1.94, 9.97, 49.43], [-1.42, 4.54, 49.29], [1.03, 7.08, 49.26], [0.52, 3.32, 46.66], [-2.75, 12.06, 46.66], [-2.19, 6.6, 46.49], [-1.88, 10.25, 45.9], [1.2, 6.67, 45.78], [-2.8, 9.27, 44.21], [0.26, 5.68, 44.11], [-2.28, 3.12, 43.51], [1.13, 3.86, 43.34], [-5.0, 6.41, 43.33], [-2.64, 8.83, 40.71], [-3.05, 5.18, 40.71], [0.37, 5.91, 40.54], [-2.18, 3.37, 39.95], [-4.83, 5.98, 39.82], [-0.23, 8.58, 38.26], [-2.9, 11.18, 38.16], [0.28, 2.43, 37.56], [-2.03, 9.36, 37.39], [-2.44, 5.72, 37.38], [-0.17, 8.09, 34.75], [-0.5, 4.47, 34.81], [-2.84, 11.43, 34.49], [0.35, 2.68, 34.01], [-2.28, 5.28, 33.94], [-0.57, 1.76, 32.31], [-3.26, 4.26, 32.34], [-3.03, 7.51, 31.1], [-2.33, 2.58, 31.43], [0.09, 5.21, 31.21]], "relaxed_positions_A": [[-1.43, 6.2, 7.85], [-2.86, 6.19, 8.93], [-1.43, 9.29, 9.25], [-2.86, 10.44, 8.95], [-2.86, 8.14, 8.95], [-1.43, 6.19, 10.29], [-1.43, 9.29, 11.04], [-2.86, 9.29, 12.28], [-1.43, 6.19, 12.17], [-2.86, 7.41, 12.22], [-2.86, 11.17, 12.23], [-1.43, 9.29, 13.45], [-1.43, 6.2, 14.12], [-2.86, 6.2, 15.33], [-1.43, 9.29, 15.33], [-2.86, 10.5, 15.33], [-2.86, 8.08, 15.33], [-1.43, 6.2, 16.54], [-1.43, 9.29, 17.22], [-2.86, 9.29, 18.43], [-1.43, 6.2, 18.43], [-2.86, 7.41, 18.43], [-2.86, 11.18, 18.43], [-1.43, 9.29, 19.64], [-1.43, 6.2, 20.31], [-2.86, 6.2, 21.53], [-1.43, 9.29, 21.53], [-2.86, 10.5, 21.53], [-2.86, 8.08, 21.53], [-1.43, 6.2, 22.74], [-1.43, 9.29, 23.41], [-2.87, 9.3, 24.57], [-1.43, 6.2, 24.66], [-2.86, 7.41, 24.64], [-2.86, 11.18, 24.63], [-1.44, 9.3, 25.82], [-1.43, 6.17, 26.53], [-2.87, 6.17, 27.79], [-1.43, 9.3, 27.6], [-2.87, 10.48, 27.9], [-2.86, 8.11, 27.9], [-4.29, 6.19, 28.97], [-4.3, 6.2, 7.85], [2.86, 6.19, 8.93], [-4.29, 9.29, 9.25], [-0.0, 4.24, 8.95], [0.0, 1.95, 8.95], [-4.29, 6.19, 10.29], [1.43, 3.1, 11.04], [-0.0, 3.1, 12.28], [-4.29, 6.19, 12.17], [-0.0, 1.22, 12.22], [-0.0, 4.97, 12.23], [1.43, 3.1, 13.45], [-4.29, 6.2, 14.12], [0.0, 0.0, 15.33], [1.43, 3.1, 15.33], [0.0, 4.31, 15.33], [0.0, 1.89, 15.33], [-4.29, 6.2, 16.54], [1.43, 3.1, 17.22], [0.0, 3.1, 18.43], [-4.29, 6.2, 18.43], [0.0, 1.21, 18.43], [0.0, 4.98, 18.43], [1.43, 3.1, 19.64], [-4.29, 6.2, 20.31], [0.0, 0.0, 21.53], [1.43, 3.1, 21.53], [0.0, 4.31, 21.53], [0.0, 1.89, 21.53], [-4.29, 6.2, 22.74], [1.43, 3.1, 23.41], [-0.02, 3.1, 24.6], [-4.29, 6.2, 24.66], [-0.0, 1.22, 24.64], [-0.0, 4.98, 24.63], [-4.29, 9.3, 25.82], [-4.3, 6.19, 26.53], [-5.72, 6.21, 27.82], [1.43, 3.1, 27.6], [0.04, 4.29, 27.98], [0.04, 1.92, 27.93], [1.43, 6.25, 28.97], [1.43, 6.2, 7.85], [-0.0, 6.19, 8.93], [-1.43, 3.1, 9.25], [-2.86, 4.24, 8.95], [0.0, 8.14, 8.95], [1.43, 6.19, 10.29], [-1.43, 3.1, 11.04], [-0.0, 9.29, 12.28], [1.43, 6.19, 12.17], [-0.0, 7.41, 12.22], [-2.86, 4.97, 12.23], [-1.43, 3.1, 13.45], [1.43, 6.2, 14.12], [0.0, 6.2, 15.33], [-1.43, 3.1, 15.33], [-2.86, 4.31, 15.33], [0.0, 8.08, 15.33], [1.43, 6.2, 16.54], [-1.43, 3.1, 17.22], [-2.86, 3.1, 18.43], [1.43, 6.2, 18.43], [0.0, 7.41, 18.43], [-2.86, 4.98, 18.43], [-1.43, 3.1, 19.64], [1.43, 6.2, 20.31], [0.0, 6.2, 21.53], [-1.43, 3.1, 21.53], [-2.86, 4.31, 21.53], [0.0, 8.08, 21.53], [1.43, 6.2, 22.74], [-1.43, 3.1, 23.41], [-2.84, 3.1, 24.61], [1.43, 6.2, 24.66], [0.0, 7.41, 24.64], [-2.86, 4.98, 24.63], [-1.43, 3.1, 25.8], [1.43, 6.2, 26.54], [-0.0, 6.21, 27.79], [-1.43, 3.09, 27.74], [-2.9, 4.28, 27.9], [-0.05, 8.11, 27.88], [-1.44, 6.18, 28.98], [-1.96, 4.03, 52.45], [0.5, 6.59, 52.49], [-4.69, 7.44, 52.19], [1.35, 4.8, 51.68], [-1.32, 7.37, 51.67], [0.4, 3.82, 50.0], [-2.25, 6.44, 49.95], [-1.94, 10.04, 49.28], [-1.42, 4.61, 49.15], [1.03, 7.15, 49.12], [0.52, 3.4, 46.52], [-2.75, 12.14, 46.52], [-2.19, 6.67, 46.35], [-1.88, 10.33, 45.75], [1.2, 6.74, 45.63], [-2.8, 9.34, 44.07], [0.26, 5.75, 43.97], [-2.28, 3.2, 43.36], [1.13, 3.93, 43.2], [-5.0, 6.48, 43.19], [-2.64, 8.9, 40.57], [-3.05, 5.25, 40.57], [0.37, 5.98, 40.4], [-2.18, 3.44, 39.8], [-4.83, 6.05, 39.68], [-0.23, 8.65, 38.12], [-2.9, 11.25, 38.02], [0.28, 2.5, 37.41], [-2.03, 9.44, 37.25], [-2.44, 5.79, 37.24], [-0.15, 8.11, 34.64], [-0.5, 4.47, 34.66], [-2.81, 11.41, 34.34], [0.35, 2.68, 33.9], [-2.23, 5.34, 33.75], [-0.54, 1.7, 32.17], [-3.22, 4.25, 32.14], [-2.97, 7.6, 30.83], [-2.34, 2.51, 31.33], [0.13, 5.02, 30.93]], "largest_force_eV_per_A": 0.056}, "notes_on_the_results": {"warnings": ["Alone, the slab of MnO₂ has states deep in its gap, as a face that isn't fully reconstructed does. Its bare levels, the dipole and the work may therefore be far from a real surface's, and so may the line-up where the crystals hardly bond."]}, "run_times": ["structure search with the learned potential PET-MAD and D3 (166 atoms): 390 s on 16 vCPUs (AMD EPYC).", "r²SCAN+rVV10 potentials and edges of a bulk crystal in our DFT code, 2 runs (6 to 10 atoms): 7 to 9 s each on 16 vCPUs (AMD EPYC, Intel Xeon).", "HSE06 band edges of a bulk crystal in our DFT code, 2 runs (6 to 10 atoms): 11 to 12 s each on 16 vCPUs (AMD EPYC).", "r²SCAN+rVV10 relaxation of a slab in our DFT code, 4 runs (40 to 166 atoms): 49 to 3,742 s each on 16 vCPUs (AMD EPYC, Intel Xeon).", "r²SCAN+rVV10 single point of a slab in our DFT code (166 atoms): 567 s on 60 vCPUs (Intel Xeon).", "r²SCAN+rVV10 single point of a slab in our DFT code, 2 runs (40 to 126 atoms): 38 to 285 s each on 16 vCPUs (Intel Xeon)."]}